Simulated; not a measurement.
{"series": "Adsorption of AlCl3 on monoclinic ZrO₂(-111), beyond DFT", "what_changes": "how the surface is ended", "about": "These values are gathered from the members' own records, and the series may have further members that aren't given here. A pair of members is compared in the methods that have both. The methods disagree on it if two put it in opposite orders, each by more than any stated margin, and it's otherwise too close to tell if one is within that margin. Signs are counted likewise. A percentage is null where the mean size is within the margin. Agreement between methods doesn't show that they're right.", "quantities": [{"quantity": "adsorption energy, in eV", "methods_and_checks": ["Plane-wave PAW DFT, with one adsorbate in a periodic slab's cell. A learned potential proposed the poses, r²SCAN+rVV10 relaxed the best, and the other functionals took its lowest structure, which they relaxed again on metals and left as it was elsewhere, so another form may be lower in them. Each value is for the lowest structure found in which the adsorbate stays whole, counted from the clean slab and the free adsorbate, and is negative for binding. A member that reacted in every start, or in effect in its lowest structure, is missing. Reactions weren't searched for and no barrier was calculated, so a member with no remark on a lower product may be only metastable too. Members can also differ in their cell, as each one's coverage shows, and unlike surfaces in their slab's thickness and in how fully they're ended. The methods beyond DFT are single points on r²SCAN+rVV10's structures. The RPA takes the whole slab and PBEsol's orbitals, and rSE adds renormalised single excitations. A CCSD(T)-corrected value is RPA+rSE's on the slab, or failing that r²SCAN+rVV10's, plus CCSD(T)'s difference from it on a capped cluster."], "members": [{"member": "bare monoclinic ZrO₂(-111)", "note": "0.8 per nm²; Al bonded to the surface's O at 1.74 Å; counted from the monomer, though its vapour can be largely dimers; the search also met a lower product of a reaction, at -3.55 eV in r²SCAN+rVV10; in r²SCAN+rVV10 its class is unchecked against measurements; in RPA+rSE its class is unchecked against measurements", "RPA+rSE": -3.39, "RPA": -3.28, "r²SCAN+rVV10": -3.5, "rev-vdW-DF2": -3.09, "RPBE-D3": -2.88, "HSE06-D3": -3.73, "ωB97M-V": -3.61}, {"member": "fluorinated monoclinic ZrO₂(-111), with 18.0 F per nm²", "note": "0.8 per nm²; Cl bonded to the surface's Zr at 2.72 Å, with 2 Zr–O and 1 Zr–F bonds of the slab opened; counted from a metastable form of the clean slab; counted from the monomer, though its vapour can be largely dimers; in r²SCAN+rVV10 its class is unchecked against measurements; in RPA+rSE its class is unchecked against measurements", "RPA+rSE": -1.4, "RPA": -1.25, "r²SCAN+rVV10": -1.48, "rev-vdW-DF2": -1.12, "RPBE-D3": -0.84, "HSE06-D3": -1.5, "ωB97M-V": -1.52}, {"member": "hydroxylated monoclinic ZrO₂(-111), with 4.5 bridging OH per nm²", "note": "0.8 per nm²; Cl bonded to the surface's Zr at 2.70 Å, hydrogen-bonded, with 1 Zr–O bond of the slab opened; counted from the monomer, though its vapour can be largely dimers; in r²SCAN+rVV10 its class is unchecked against measurements; in RPA+rSE its class is unchecked against measurements", "RPA+rSE": -3.42, "RPA": -3.46, "r²SCAN+rVV10": -3.71, "rev-vdW-DF2": -3.27, "RPBE-D3": -3.01, "HSE06-D3": -4.07, "ωB97M-V": -3.81}], "agreement": {"margin": 0.05, "all methods": {"on_each_member's_sign": {"agree": 3, "disagree": 0}, "on_each_pair's_order": {"agree": 2, "disagree": 0, "too_close_to_tell": 1}}, "RPA against RPA+rSE": {"on_each_member's_sign": {"agree": 3, "disagree": 0}, "on_each_pair's_order": {"agree": 2, "disagree": 0, "too_close_to_tell": 1}, "mean_difference": 0.0733, "mean_absolute_difference_as_percent_of_the_mean_size": 3.7, "mean_absolute_difference_in_changes_between_members_as_percent_of_their_mean_size": 9.4}, "r²SCAN+rVV10 against RPA+rSE": {"on_each_member's_sign": {"agree": 3, "disagree": 0}, "on_each_pair's_order": {"agree": 2, "disagree": 0, "too_close_to_tell": 1}, "mean_difference": -0.16, "mean_absolute_difference_as_percent_of_the_mean_size": 5.8, "mean_absolute_difference_in_changes_between_members_as_percent_of_their_mean_size": 10.4}, "rev-vdW-DF2 against RPA+rSE": {"on_each_member's_sign": {"agree": 3, "disagree": 0}, "on_each_pair's_order": {"agree": 2, "disagree": 0, "too_close_to_tell": 1}, "mean_difference": 0.243, "mean_absolute_difference_as_percent_of_the_mean_size": 8.9, "mean_absolute_difference_in_changes_between_members_as_percent_of_their_mean_size": 7.4}, "RPBE-D3 against RPA+rSE": {"on_each_member's_sign": {"agree": 3, "disagree": 0}, "on_each_pair's_order": {"agree": 2, "disagree": 0, "too_close_to_tell": 1}, "mean_difference": 0.493, "mean_absolute_difference_as_percent_of_the_mean_size": 18.0, "mean_absolute_difference_in_changes_between_members_as_percent_of_their_mean_size": 7.4}, "HSE06-D3 against RPA+rSE": {"on_each_member's_sign": {"agree": 3, "disagree": 0}, "on_each_pair's_order": {"agree": 2, "disagree": 0, "too_close_to_tell": 1}, "mean_difference": -0.363, "mean_absolute_difference_as_percent_of_the_mean_size": 13.3, "mean_absolute_difference_in_changes_between_members_as_percent_of_their_mean_size": 27.2}, "ωB97M-V against RPA+rSE": {"on_each_member's_sign": {"agree": 3, "disagree": 0}, "on_each_pair's_order": {"agree": 2, "disagree": 0, "too_close_to_tell": 1}, "mean_difference": -0.243, "mean_absolute_difference_as_percent_of_the_mean_size": 8.9, "mean_absolute_difference_in_changes_between_members_as_percent_of_their_mean_size": 13.4}}}]}